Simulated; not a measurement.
{"formula": "Y3Sc2S7", "space_group": "Cm", "property": "plasma frequency and Fermi velocity", "method": {"name": "r²SCAN", "program": "The DFT code and BoltzTraP2 26.3.1", "known_error": "In our tests on 28 metals, its plasma frequencies missed the measured ones by 13% in the median and were mostly too high, most of all in the magnets Fe and FeSn, at 1.7 and 2.6 times the measured."}, "notes": ["BoltzTraP2 interpolated the bands from 659 irreducible k-points. The sums over the Fermi surface are at 300 K, without spin–orbit coupling. The plasma frequency is Drude's, unscreened. All electrons are taken to have one mean free path λ, which isn't calculated. Correlations that make electrons heavier are left out."], "caution": "The crystal's structure or ground state is in some doubt; see the notes after the results.", "values": {"plasma_frequency_eV": 2.09, "rms_fermi_velocity_1e5_m_per_s": 5.31, "resistivity_times_mean_free_path_1e-16_ohm_m2": 61.5, "lowest_plasma_frequency_eV": 0.79, "highest_plasma_frequency_eV": 3.23, "resistivity_times_mean_free_path_along_best_axis_1e-16_ohm_m2": 26.7, "resistivity_times_mean_free_path_along_worst_axis_1e-16_ohm_m2": 382}, "structure": {"cell": {"a": 12.38, "b": 3.736, "c": 11.398, "beta": 104.43}, "sites": [["Y", "2a", 0, 0, 0], ["Y", "2a", 0.1872, 0, 0.7592], ["Y", "2a", 0.5855, 0, 0.383], ["Sc", "2a", 0.7773, 0, 0.156], ["Sc", "2a", 0.8863, 0, 0.5721], ["S", "2a", 0.1541, 0, 0.2216], ["S", "2a", 0.2335, 0, 0.5239], ["S", "2a", 0.3868, 0, 0.0858], ["S", "2a", 0.5386, 0, 0.6223], ["S", "2a", 0.6362, 0, 0.9336], ["S", "2a", 0.8526, 0, 0.7832], ["S", "2a", 0.9198, 0, 0.3609]], "relaxed_in": "r²SCAN", "starting_structure": "a guess, made by putting other elements into another crystal's structure, and relaxing or resizing it with learned potentials"}, "ground_state": {"method": "r²SCAN", "program": "dft", "energy_above_hull_meV_per_atom": 6, "magnetic_order": "none"}, "notes_on_the_results": {"notes": ["The plasma frequency is 3.23 eV along b, 1.45 at 6° from a and 0.79 at 6° from the normal to the ab plane, with a root mean square of 2.09. On their own k-mesh, these sums have 0.13 states per eV and atom at the Fermi level.", "The resistivity times λ is 26.7 × 10⁻¹⁶ Ω m² along b, 114 at 5° from a and 382 at 5° from the normal to the ab plane, with a harmonic mean of 61.5.", "The remaining notes are on the crystal's structure and ground state.", "Learned potentials relaxed some other structures of this formula and put them higher, and DFT didn't calculate them, so one may still be lower."]}, "run_times": {"this_property": ["r²SCAN single point with band energies, 5 runs (12 atoms, 225 k-points): from 16 s (bands at 96 k-points) to 32 s (bands at 659 k-points) on 16 vCPUs (AMD EPYC), summing to 2.0 min.", "BoltzTraP2, band interpolation and Boltzmann transport, 3 runs (12 atoms, 3 bands): from 2 s (96 irreducible k-points) to 3 s (659 irreducible k-points) on 4 vCPUs (AMD EPYC), summing to 7 s.", "Together these used 32 vCPU-minutes."]}}